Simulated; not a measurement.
{"formula": "Sc2Pd3Sn2", "space_group": "R3m", "property": "Bader charges", "method": {"name": "r²SCAN, with Bader's analysis of the density", "program": "our DFT code", "known_error": "In our tests on over 100 crystals, our DFT code's and VASP's mean charges of an element differed by 0.01 e in the median, and by about 0.3 e at most, in perchlorates, where our DFT code's match a calculation with all the electrons."}, "notes": ["Sites are numbered by element in the order of the structure's list, and are given only where an element's atoms differ by 0.05 e or more.", "A Bader charge is not an oxidation state: in a salt it's usually smaller, and in an alloy it also counts how the atoms share the space.", "Our own script averages the atoms' charges, and gives any maximum of the density on a bond between two like atoms of a non-metal or metalloid to those atoms.", "Electrons between the atoms, as in an electride, count as an atom's unless the density has a maximum there.", "The values leave out spin–orbit coupling."], "values": {"mean_charges_e": {"Sc": 1.63, "Pd": -1.05, "Sn": -0.04}, "charges_of_unlike_sites_e": {"Pd1": -1.23, "Pd2": -1.11, "Pd3": -0.82, "Sn1": 0.1, "Sn2": -0.19}, "mean_basin_volumes_Å3": {"Sc": 11.2, "Pd": 21.5, "Sn": 23.7}}, "structure": {"cell": {"a": 4.567, "c": 22.297}, "sites": [["Sc", "3a", 0, 0, 0], ["Sc", "3a", 0, 0, 0.4914], ["Pd", "3a", 0, 0, 0.1218], ["Pd", "3a", 0, 0, 0.6206], ["Pd", "3a", 0, 0, 0.8723], ["Sn", "3a", 0, 0, 0.2488], ["Sn", "3a", 0, 0, 0.7443]], "relaxed_in": "r²SCAN", "starting_structure": "a guess, made by putting other elements into another crystal's structure, and relaxing or resizing it with learned potentials"}, "ground_state": {"method": "r²SCAN", "program": "our DFT code", "energy_above_hull_meV_per_atom": 0, "magnetic_order": "none"}, "run_times": {"this_property": ["Our DFT code, r²SCAN single point with Bader charges (7 atoms, 864 k-points): 27 s on 4 vCPUs (AMD EPYC)."]}}